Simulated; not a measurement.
{"reaction": "RhH(CO)4 + F → Rh(CO)4 + HF", "what": "Abstraction in the gas: F takes H from Rh.", "about": "One reaction of two uncharged molecules in the gas. The first is a precursor for atomic layer or chemical vapour deposition, a fragment of one or the product of its earlier exchanges, and the other a co-reactant, etchant, by-product or radical that it may meet. Such reactions run where doses overlap, and are only analogues of those on a surface. The reaction was listed by rule, so the same pair may react faster in another way, and its molecules may never have been made. Each is taken as a monomer, though some, such as BH3 and many of Al's, dimerise. Formulas show which atoms are joined, and no multiple bonds.", "method": {"program": "PySCF 2.15.1, in Gaussian basis sets with density fitting. Elements beyond Kr have scalar-relativistic core potentials, and lighter ones no relativity.", "search": "The learned potential OrbMol-v2 searched each molecule's shapes, conformers and spins. It sought the path from random guesses with the bonds half made, and by drawing the free molecules together, and followed each saddle down on both sides. Isomers of one complex are taken to interconvert freely.", "structures": "The lowest few forms of each molecule and the lowest path's saddles were relaxed in ωB97X-D3(BJ), in def2-TZVP with def2-SVP on C and H. So were that path's intermediates, and the reactants' complex and the deepest one where the potential binds them by over 34 kJ/mol, in one whole spin. That functional also gave the harmonic vibrations (by finite differences), the dipoles, the Mayer bond orders and the Hirshfeld charges, whose free atoms are spherical, spin-restricted Hartree–Fock ones.", "energies": "Single points on those structures in def2-TZVPD, with no counterpoise correction. ωB97M-V is the main method, and each molecule has the spin that is lowest in it. Open shells are unrestricted, and so is a singlet saddle, pair's complex or molecule with a partly filled d shell, where ωB97X-D3(BJ) finds that lower. Those states were tested for stability only in that functional, from which the others start. The d⁰ molecules of Cr, Ru and Os were tested too, unless a doubt says otherwise, but are taken as open shells only where all four functionals prefer that by 8 kJ/mol or more, since exact exchange favours it. Other singlet molecules are restricted and untested. r²SCAN has no exact exchange, and usually puts barriers too low. Spin–orbit coupling is left out, but for the levels of free O, OH and halogen atoms, which are from separate first-order PBE0 runs in our DFT code.", "CCSD(T)": "On restricted Hartree–Fock orbitals with a frozen core, in def2-TZVPP, plus MP2's change on going to def2-QZVPP. It isn't extrapolated to a complete basis. Transition metals' outer s and p shells, and the d shells of Ga to Br and In to I, are correlated in these valence bases with no counterpoise correction, which overbinds their saddles and complexes (by up to 26 kJ/mol, or 39%, in a few tests in MP2).", "thermal_terms": "Ideal gases at 1 bar, of rigid rotors with unscaled harmonic vibrations, each in one conformer. The entropy of modes under about 100 cm⁻¹ is damped by Grimme's formula. All the methods share these terms.", "rates": "Transition-state theory from the free reactants over each saddle, with Eckart's tunnelling. That is in series with their meeting, as hard spheres 5 Å across, and with the products' parting, by detailed balance with such a meeting (or for a single product, with its falling apart at kT/h). They're forward rates, in the limit of high pressure, with any complex in a steady state. An error of 10 kJ/mol changes one eightfold at 300 °C. The shared entropies' error can be tenfold too, and isn't in the spread."}, "known_errors": ["Against measurements on small molecules, ωB97M-V missed three of our five marks. Its reaction enthalpies are off by 7 kJ/mol on average (8%) in 27 cases with no transition metal, which passed, and by 20 (24%) in 14 with one, which missed. Its 16 rates of abstraction are off threefold on average, which passed. Its 12 other rates are off twentyfold, and their changes between like cases by 106%, which missed. The worst are its only two of transition metals: Ti(NMe2)4 with NH3 is ten million times too slow, for no known reason, and Fe(CO)4 with H2, which changes spin, 20,000 times too fast. Its 20 activation energies are off by 7 kJ/mol (42%), which missed. In that order CCSD(T), which lacks that Ti case, is off by 6%, 16%, elevenfold, eightfold and 21%. Four more cases have no calculated rate. Nearly all the rates are of silanes and germanes, and none is of Mo, W, Ru, Rh or Ir, nor of an exchange between centres, a silylation, an addition to an oxo or a transfer of O.", "In 47 random cases with a rate, most of them small, a separate search from other random starts gave one over ten times higher in 1 (2%), by 300,000 times, and over ten times lower in 2.", "DFT refines only the potential's lowest saddle for a stage, unless that fails. "], "molecules": {"RhH(CO)4": {"spin": "singlet", "reacting_bonds": ["Rh–H 1.58 Å, order 0.78"], "charges_e": ["Rh +0.16"], "dipole_D": 0.74, "symmetry_number": 3}, "F": {"spin": "doublet", "dipole_D": 0.0, "symmetry_number": 1}, "Rh(CO)4": {"spin": "doublet", "charges_e": ["Rh +0.12"], "dipole_D": 0.0, "symmetry_number": 4}, "HF": {"spin": "singlet", "reacting_bonds": ["F–H 0.93 Å, order 0.97"], "charges_e": ["F -0.22"], "dipole_D": 1.9, "symmetry_number": 1}}, "reaction_enthalpy_at_298_K_kJ_mol": {"ωB97M-V": -272.5, "PW6B95-D3(BJ)": -285.6, "PBE0-D3(BJ)": -278.1, "r²SCAN-D4": -276.7, "CCSD(T)": -273.5, "range": "13.1 kJ/mol, 5% of their mean size", "signs": "agree"}, "of_which_zero_point_kJ_mol": 0.3, "reaction_entropy_at_298_K_J_mol_K": 21.0, "ωB97M-V_reaction_free_energy_at_1_bar_kJ_mol": {"100 °C": -280.2, "200 °C": -282.1, "300 °C": -283.9, "400 °C": -285.6}, "paths": [{"whole_spin": "doublet", "tries": 264, "path": "The lowest found. A lower one may exist.", "stages": [{"saddle_between": "the reactants' complex and the products' complex, by descents in DFT", "imaginary_mode_cm-1": "852i", "enthalpy_over_the_free_reactants_at_298_K_kJ_mol": {"ωB97M-V": -118.2, "PW6B95-D3(BJ)": -118.7, "PBE0-D3(BJ)": -106.6, "r²SCAN-D4": -123.6, "CCSD(T)": -101.1, "range": "22.5 kJ/mol, 20% of their mean size", "signs": "agree"}, "of_which_zero_point_kJ_mol": -4.3, "entropy_at_298_K_J_mol_K": -100.7, "parting": ["Rh–H 1.58 Å, order 0.68"], "forming": ["F–H 1.60 Å, order 0.14"], "other_bonds_between_the_two": ["Rh–F 2.37 Å, order 0.42"], "charge_on_the_first_reactants_atoms_e": 0.42, "spin_on_them": 0.77, "structure_Å": "Rh 0.00 0.00 0.00; C -1.96 0.20 -0.36; O -3.06 0.26 -0.61; C 0.71 0.07 -1.85; O 1.10 0.06 -2.92; C 1.51 -0.93 0.93; O 2.35 -1.51 1.41; C 0.36 1.90 0.70; O 0.54 2.93 1.11; H -0.48 -1.51 -0.03; F -1.05 -1.54 1.47"}], "lowest_complexes_found": [{"what": "the reactants' complex", "enthalpy_over_the_free_reactants_at_298_K_kJ_mol": {"ωB97M-V": -175.5, "PW6B95-D3(BJ)": -167.3, "PBE0-D3(BJ)": -143.3, "r²SCAN-D4": -155.7, "range": "32.2 kJ/mol, 20% of their mean size", "signs": "agree"}, "entropy_at_298_K_J_mol_K": -73.2, "parting": ["Rh–H 1.56 Å, order 0.88"], "forming": ["F–H 2.54 Å, order 0.00"], "other_bonds_between_the_two": ["Rh–F 2.01 Å, order 0.61"], "charge_on_the_first_reactants_atoms_e": 0.43, "spin_on_them": 0.95}]}], "rates": {"°C": [100, 200, 300, 400], "log10_rate_constant_cm3_per_molecule_and_s": {"ωB97M-V": [-9.3, -9.2, -9.2, -9.1], "PW6B95-D3(BJ)": [-9.3, -9.2, -9.2, -9.1], "PBE0-D3(BJ)": [-9.3, -9.2, -9.2, -9.1], "r²SCAN-D4": [-9.3, -9.2, -9.2, -9.1], "CCSD(T)": [-9.3, -9.2, -9.2, -9.1], "range": [0.0, 0.0, 0.0, 0.0]}, "ωB97M-V_log10_chance_per_collision": [0.0, 0.0, 0.0, 0.0], "ωB97M-V_limited_at_300_°C_by": "the reactants' meeting, so this is only a ceiling, and the need to line up can make the real rate far lower", "ωB97M-V_tunnelling_factor_at_the_highest_saddle": [1.0, 1.0, 1.0, 1.0]}, "doubts": ["Some of these results are doubtful; see the notes after them."], "notes_on_the_results": {"doubts": ["Its highest saddle lies below the free reactants in electronic energy, where transition-state theory overstates the rate. No barrier was sought on the way into the complex before it."]}, "run_times": ["search over shapes, conformers and spins, with the learned potential OrbMol-v2, 3 runs (2 to 10 atoms): 12 to 42 s each on 4 vCPUs (AMD EPYC, Intel Xeon).", "ωB97X-D3(BJ) relaxations and vibrations, and single points in four functionals, in PySCF, 2 runs (9 to 10 atoms): 623 to 770 s each on 8 vCPUs (AMD EPYC).", "ωB97X-D3(BJ) relaxations and vibrations, and single points in four functionals, in PySCF, 2 runs (1 to 2 atoms): 7 to 10 s each on 4 vCPUs (AMD EPYC, Intel Xeon).", "search for a reaction's path, with the learned potential OrbMol-v2, 2 runs (11 atoms): 246 to 412 s each on 16 vCPUs (AMD EPYC, Intel Xeon).", "ωB97X-D3(BJ) saddle search and vibrations, and single points in four functionals, in PySCF (11 atoms): 3,569 s on 8 vCPUs (AMD EPYC).", "ωB97X-D3(BJ) relaxation of a complex, its vibrations, and single points in four functionals, in PySCF (11 atoms): 1,959 s on 8 vCPUs (Intel Xeon).", "CCSD(T) in PySCF, with no result as it passed its time limit: 24,004 s on 32 vCPUs (AMD EPYC).", "CCSD(T) in a triple-zeta basis, and MP2 in that and a quadruple-zeta one, in PySCF (11 atoms): 14,513 s on 60 vCPUs (Intel Xeon).", "CCSD(T) in a triple-zeta basis, and MP2 in that and a quadruple-zeta one, in PySCF (10 atoms): 1,965 s on 16 vCPUs (AMD EPYC).", "CCSD(T) in a triple-zeta basis, and MP2 in that and a quadruple-zeta one, in PySCF, 2 runs (1 to 2 atoms): 4 to 5 s each on 4 vCPUs (AMD EPYC, Intel Xeon).", "CCSD(T) in a triple-zeta basis, and MP2 in that and a quadruple-zeta one, in PySCF (9 atoms): 8,027 s on 32 vCPUs (AMD EPYC)."]}